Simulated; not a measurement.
{"formula": "La2ScTaO7", "space_group": "Imma", "property": "phonon spectrum", "method": {"name": "harmonic phonons by finite displacements in r²SCAN", "program": "The DFT code for the forces and phonopy 4.13 for the dynamical matrices, with our own scripts for the force constants, their interpolation and the sums", "known_error": "In our tests of r²SCAN on insulators without moments, the highest optical frequency at Γ, without any longitudinal shift, was typically 1.3% from the measured one (91 crystals) and the entropy at 298 K 1.2% (62), with nine in ten within about 6 and 4%, but one soft polar mode was 30% too low. Those tests had phonopy's usual interpolation, and not this one, which hasn't been tested against measurement. It's least sure for the softest sound waves, which it can make too stiff or too soft, and so for the displacements, above all in layers, chains or molecules."}, "notes": ["The force constants are from frozen waves at 5 distinct wavevectors, on a superlattice that is at least 15 Å across.", "The LO–TO splitting is from Born charges and ε∞ found by perturbation theory with r²SCAN.", "The sums over the modes are given whether or not the crystal survives to each temperature, and leave out anharmonicity and thermal expansion.", "An instability between the calculated wavevectors could be missed, as could a weak one to a uniform strain.", "The Debye temperature is that of a Debye spectrum with the same mean frequency, and can lie far from the usual one, which rests on the sound waves.", "Wavevectors q are in the reciprocal axes of the conventional cell.", "The values leave out spin–orbit coupling.", "The remaining notes are on the crystal's structure and ground state.", "In a wide-gap oxide of Ti, V, Nb, Ta, Mo or W, the gap in r²SCAN is typically 0 to 15% below the measured edge of absorption, by our tests."], "values": {"has_imaginary_modes": false, "highest_frequency_cm-1": 842, "optical_frequencies_at_gamma_cm-1": [39, 48, 50, 71, 83, 84, 98, 98, 103, 121, 134, 139, 144, 151, 151, 166, 188, 208, 209, 222, 229, 229, 236, 249, 263, 268, 271, 274, 280, 280, 282, 287, 313, 319, 325, 329, 330, 331, 350, 366, 366, 371, 380, 383, 393, 407, 413, 445, 480, 484, 502, 503, 526, 528, 530, 547, 565, 569, 601, 606, 694, 769, 836], "frequencies_at_zone_boundary_cm-1": {"q = (0, 1/2, 1/2)": [43, 61, 63, 69, 78, 89, 95, 97, 116, 118, 125, 130, 135, 148, 148, 151, 159, 169, 171, 199, 203, 206, 212, 215, 228, 238, 239, 256, 269, 275, 277, 282, 285, 300, 306, 310, 313, 317, 332, 334, 346, 370, 372, 374, 392, 394, 395, 395, 400, 419, 424, 480, 487, 509, 527, 530, 545, 546, 556, 591, 604, 627, 662, 684, 804, 812], "q = (1/2, 0, 1/2)": [52, 55, 61, 62, 66, 78, 93, 102, 104, 116, 128, 128, 136, 138, 139, 164, 178, 178, 178, 193, 199, 208, 228, 228, 233, 246, 249, 254, 258, 259, 265, 269, 297, 300, 307, 308, 318, 318, 326, 340, 363, 364, 369, 372, 380, 389, 389, 396, 409, 424, 428, 478, 492, 507, 509, 530, 532, 544, 572, 581, 601, 616, 661, 715, 762, 839], "q = (0, 0, 1)": [54, 58, 60, 71, 77, 83, 96, 111, 121, 123, 128, 129, 139, 140, 142, 151, 188, 193, 194, 203, 207, 208, 210, 214, 215, 243, 243, 255, 257, 259, 263, 268, 300, 303, 308, 316, 324, 324, 337, 346, 349, 352, 363, 378, 384, 389, 397, 402, 410, 414, 417, 463, 491, 498, 521, 530, 536, 554, 567, 596, 602, 628, 686, 689, 752, 842], "q = (1/2, 1/2, 0)": [61, 61, 69, 69, 88, 88, 98, 98, 121, 121, 130, 130, 140, 140, 147, 147, 179, 179, 194, 194, 212, 212, 224, 224, 242, 242, 246, 246, 252, 252, 267, 267, 291, 291, 310, 310, 328, 328, 339, 339, 360, 360, 365, 365, 381, 381, 398, 398, 410, 410, 446, 446, 502, 502, 526, 526, 536, 536, 589, 589, 617, 617, 679, 679, 806, 806]}, "dispersion_cm-1": {"(ζ, 0, 0)": {"ζ = 0": [0, 0, 0, 39, 48, 50, 71, 83, 84, 98, 98, 105, 134, 139, 144, 148, 151, 151, 166, 188, 209, 222, 223, 229, 236, 249, 254, 263, 268, 271, 274, 280, 280, 285, 287, 313, 319, 325, 330, 331, 350, 366, 366, 371, 376, 383, 393, 407, 413, 433, 480, 484, 494, 502, 503, 526, 530, 547, 565, 569, 601, 606, 683, 694, 769, 836], "ζ = 1/2*": [52, 56, 64, 64, 69, 76, 88, 109, 113, 116, 121, 128, 134, 136, 138, 171, 173, 174, 180, 195, 205, 210, 213, 220, 239, 247, 252, 256, 257, 267, 274, 282, 294, 296, 300, 314, 315, 323, 330, 336, 354, 364, 368, 369, 372, 387, 389, 397, 416, 420, 431, 484, 492, 499, 518, 529, 534, 546, 561, 589, 601, 616, 678, 695, 764, 839], "ζ = 1": [54, 58, 60, 71, 77, 83, 96, 111, 121, 123, 128, 129, 139, 140, 142, 151, 188, 193, 194, 203, 207, 208, 210, 214, 215, 243, 243, 255, 257, 259, 263, 268, 300, 303, 308, 316, 324, 324, 337, 346, 349, 352, 363, 378, 384, 389, 397, 402, 410, 414, 417, 463, 491, 498, 521, 530, 536, 554, 567, 596, 602, 628, 686, 689, 752, 842]}, "(0, ζ, 0)": {"ζ = 0": [0, 0, 0, 39, 48, 50, 73, 83, 84, 98, 103, 111, 121, 134, 139, 146, 151, 151, 165, 208, 209, 222, 226, 229, 229, 236, 249, 268, 269, 271, 280, 280, 282, 283, 287, 319, 325, 329, 330, 331, 347, 366, 366, 371, 380, 383, 393, 407, 413, 445, 480, 484, 498, 502, 503, 526, 528, 547, 565, 569, 572, 606, 688, 694, 769, 836], "ζ = 1/2*": [48, 60, 68, 70, 80, 83, 84, 108, 118, 119, 127, 129, 138, 139, 140, 146, 150, 175, 176, 202, 202, 212, 212, 228, 235, 237, 241, 254, 261, 271, 272, 272, 294, 298, 304, 312, 320, 320, 327, 333, 348, 366, 373, 374, 387, 394, 399, 399, 402, 422, 427, 476, 484, 511, 528, 530, 531, 534, 569, 601, 608, 612, 672, 684, 801, 813], "ζ = 1": [54, 58, 60, 71, 77, 83, 96, 111, 121, 123, 128, 129, 139, 140, 142, 151, 188, 193, 194, 203, 207, 208, 210, 214, 215, 243, 243, 255, 257, 259, 263, 268, 300, 303, 308, 316, 324, 324, 337, 346, 349, 352, 363, 378, 384, 389, 397, 402, 410, 414, 417, 463, 491, 498, 521, 530, 536, 554, 567, 596, 602, 628, 686, 689, 752, 842]}, "(0, 0, ζ)": {"ζ = 0": [0, 0, 0, 39, 48, 50, 71, 83, 84, 98, 103, 105, 121, 139, 143, 144, 151, 158, 165, 188, 208, 222, 229, 229, 232, 237, 249, 263, 271, 271, 274, 280, 280, 282, 307, 313, 319, 325, 329, 330, 350, 365, 366, 371, 380, 382, 393, 407, 413, 445, 465, 480, 484, 503, 526, 528, 530, 547, 565, 569, 601, 606, 670, 694, 769, 836], "ζ = 1/2*": [46, 48, 55, 56, 61, 80, 85, 92, 104, 113, 120, 122, 123, 141, 145, 156, 162, 173, 174, 186, 192, 216, 223, 232, 236, 241, 242, 245, 258, 266, 273, 281, 297, 304, 309, 314, 315, 325, 331, 332, 352, 356, 357, 380, 384, 388, 389, 407, 410, 422, 434, 489, 493, 505, 511, 539, 540, 542, 549, 588, 601, 620, 674, 693, 763, 839], "ζ = 1": [54, 58, 60, 71, 77, 83, 96, 111, 121, 123, 128, 129, 139, 140, 142, 151, 188, 193, 194, 203, 207, 208, 210, 214, 215, 243, 243, 255, 257, 259, 263, 268, 300, 303, 308, 316, 324, 324, 337, 346, 349, 352, 363, 378, 384, 389, 397, 402, 410, 414, 417, 463, 491, 498, 521, 530, 536, 554, 567, 596, 602, 628, 686, 689, 752, 842]}}, "density_of_states": {"bin_width_cm-1": 50, "percent_of_modes": [1, 10, 12, 7, 11, 11, 10, 11, 5, 3, 7, 3, 3, 3, 0, 1, 2]}, "mean_frequency_cm-1": 318, "mean_frequency_by_element_cm-1": {"La": 128, "Sc": 267, "Ta": 171, "O": 401}, "debye_temperature_of_the_mean_frequency_K": 610, "widest_gap_cm-1": 37, "branch_groups": [{"branches": 62, "range_cm-1": [0, 629], "kinetic_energy_percent": {"O": 62, "La": 19}}, {"branches": 2, "range_cm-1": [661, 715], "kinetic_energy_percent": {"O": 95}}, {"branches": 2, "range_cm-1": [752, 842], "kinetic_energy_percent": {"O": 99}}], "zero_point_energy_meV_per_atom": 59.2, "vibrational_free_energy_meV_per_atom": {"50 K": 59, "100 K": 57, "200 K": 46, "298 K": 27, "600 K": -69, "1000 K": -252}, "vibrational_entropy_J_per_K_mol_atoms": {"50 K": 1.8, "100 K": 6.1, "200 K": 14.9, "298 K": 22.2, "600 K": 37.6, "1000 K": 49.8}, "isochoric_heat_capacity_J_per_K_mol_atoms": {"50 K": 3.7, "100 K": 9.0, "200 K": 16.4, "298 K": 20.0, "600 K": 23.4, "1000 K": 24.4}, "isochoric_specific_heat_at_298_K_J_per_g_K": 0.357, "mean_on_site_force_constant_N_per_m": {"La": 194, "Sc": 215, "Ta": 443, "O": 179}, "rms_displacement_along_one_axis_at_298_K_Å": {"La": 0.085, "Sc": 0.066, "Ta": 0.058, "O": 0.08}, "rms_displacement_along_one_axis_at_0_K_Å": {"La": 0.036, "Sc": 0.041, "Ta": 0.027, "O": 0.057}, "rms_displacement_by_axis_at_298_K_Å": {"La": {"a": 0.086, "b": 0.082, "c": 0.087}, "Sc": {"a": 0.067, "b": 0.066, "c": 0.066}, "Ta": {"a": 0.056, "b": 0.061, "c": 0.057}, "O": {"a": 0.081, "b": 0.08, "c": 0.08}}}, "structure": {"cell": {"a": 7.511, "b": 7.59, "c": 10.667}, "sites": [["La", "4a", 0, 0, 0], ["La", "4c", 0.25, 0.25, 0.25], ["Sc", "4d", 0.25, 0.25, 0.75], ["Ta", "4b", 0, 0, 0.5], ["O", "4e", 0, 0.25, 0.1281], ["O", "4e", 0, 0.25, 0.4371], ["O", "4e", 0, 0.25, 0.8415], ["O", "16j", 0.1931, 0.0375, 0.624]], "relaxed_in": "r²SCAN", "starting_structure": "a guess, made by putting other elements into another crystal's structure, and relaxing or resizing it with learned potentials"}, "ground_state": {"method": "r²SCAN", "program": "dft", "energy_above_hull_meV_per_atom": 0, "magnetic_order": "none"}, "notes_on_the_results": {"notes": ["For the interpolation, each force constant, apart from the dipoles' part, which is summed by Ewald's method, is shared among its pair's periodic images, with weights that fall as the seventh power of their distance, and the shares are then adjusted to meet Born and Huang's conditions of rotational invariance and zero stress. That leaves the modes at the superlattice's own wavevectors as they were calculated.", "The optical frequencies at Γ are without the shift of the longitudinal modes, which takes none above the highest.", "The zone's boundary is listed only where a wave doubles the cell. The softest mode there has 99% of its kinetic energy on La. La moves furthest.", "The dispersion's lines are in the reciprocal axes of the conventional cell, and run from Γ up to the wave that doubles the primitive cell. A point with * is interpolated, which is least sure for the lowest branches, and can make a real mode imaginary, or an imaginary one real. At ζ = 0 the longitudinal modes have their shift for that direction."]}, "run_times": {"this_property": ["r²SCAN single point (22 atoms, 4×4×4 k-mesh): 23 s on 4 vCPUs (AMD EPYC).", "r²SCAN single point, 93 runs: from 13 s (22 atoms, 4×4×4 k-mesh) to 37 s (44 atoms, 32 k-points) on 16 vCPUs, summing to 41 min.", "r²SCAN DFPT permittivity and Born charges with their ground state (22 atoms, 3×3×3 k-mesh, further k-points of its own for the field's response): 22 s on 16 vCPUs (AMD EPYC).", "phonopy, phonon spectrum and thermal properties from given force constants (22 atoms): 7 s on 4 vCPUs (AMD EPYC).", "phonopy, phonon spectrum and thermal properties from given force constants (22 atoms): 61 s on 1 vCPU (Intel Xeon).", "phonopy, phonon density of states from given force constants (22 atoms): 23 s on 1 vCPU (Intel Xeon).", "phonopy, phonon dispersion from given force constants (22 atoms): 1 s on 1 vCPU (Intel Xeon).", "Together these used 11 vCPU-hours."]}}